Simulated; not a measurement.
{"property": "nucleation of a metal on a surface: a small cluster, flat against heaped", "metal": "Pt", "atoms": 2, "substrate": "Cu(111)", "series": ["Pt clusters on Cu(111), by the number of atoms", "Clusters of 2 atoms on Cu(111), by the metal", "Clusters of 2 Pt atoms, by the substrate"], "slab": "The slab was cut from the bulk crystal, and its lowest 32 atoms are held. Its cell has 64 atoms.", "method": "Plane-wave PAW DFT, with a dipole correction, a 3×3 k-mesh and 0.15 eV of Gaussian smearing, from which the energies are extrapolated to none. r²SCAN+rVV10 (cutoff 570 eV) chose the structures. RPBE (420 eV) and PBEsol (420 eV) relaxed those again wherever they give a value, with no wider search. Each of these has its own lattice constant. In the DFT code each final energy had a search for lower electronic states with collinear spins, which doesn't try every magnetic order. There is no spin–orbit, zero-point or thermal term, and no vibrations were calculated. The free atom is in each method's lowest state, which needn't be the real atom's.", "search": "The learned potentials PET-MAD-S v1.6.0 and PET-OMat-S v1.0.0 (with D3) relaxed 200 random, grown and altered starts, and any that split or came within 4.3 Å of its periodic image was dropped. r²SCAN+rVV10 at 450 eV on a 2×2 k-mesh shifted off Γ began to relax 8 of their low structures, and went on with 6, of which 4 had the full settings. A potential also chose some of the relaxations' steps, but every structure here ends on DFT's own forces (at most 0.06 eV/Å, or 0.08 in the other relaxed methods).", "definitions": "A cluster is heaped if an atom sits on top of others, or stands over 1.2 Å above one and clearly further from the slab, so an upright one counts. Any other is called flat, and can be tilted, puckered or even three-dimensional. Either may be a saddle. One under which a bond of the slab has parted counts apart, as reacted. Reactions, alloying and defects weren't searched for. But for their difference, the energies are of the lower of flat and heaped, and a positive binding is a gain.", "known_errors": "This method missed our own marks against measurements. In r²SCAN+rVV10, dimers' binding on metals had a median error of 47% (0.09 eV; always guessing the measured median gives 34%), too strong in 6 of 14, with the right sign in 10 of 11 changes over 0.1 eV. Lone atoms' binding, nearly all on metals, had a median error of 26% (0.53 eV; always guessing the measured median gives 15%), too strong in 21 of 26, with the right sign in 48 of 62 changes over 0.1 eV. Whether the flat cluster of six is the lower gave the observed wetting in 50 of 59 pairs, and wrongly said 'wets' in 9 and 'does not wet' in 0, while guessing that metals alone are wetted gets 50. No nitride, silica or passivated face was among these. A search of twice the effort from another seed, on 25 random pairs of this sort, ended over 0.1 eV lower for 8 of 129 structures and as much higher for 1 (by at most 1.2 eV, or 11% of that one's binding against free atoms). It found 6 forms that the first hadn't, and missed 3. With a denser mesh (and a metal one layer thicker) or a wider sheet, the binding per atom of 12 clusters of four against free atoms moved by at most 0.09 eV (2%). Heaped less flat moved by at most 0.11 eV (10% of its mean size), but for one case whose new search missed the lowest heap, by 2.0 eV.", "doubts": ["Some of these results are doubtful; see the notes after them."], "energies_eV": {"heaped less flat, for the whole cluster (positive if flat is lower)": {"r²SCAN+rVV10": 2.73, "RPBE": 2.03, "PBEsol": 2.62}, "binding per atom, against lone adatoms": {"r²SCAN+rVV10": 0.25, "RPBE": 0.18, "PBEsol": 0.28}, "binding of the last atom, against a lone adatom": {"r²SCAN+rVV10": 0.5, "RPBE": 0.35, "PBEsol": 0.55}, "energy per atom over the bulk metal": {"r²SCAN+rVV10": 1.13, "RPBE": 0.82, "PBEsol": 1.22}, "binding per atom, against free atoms": {"r²SCAN+rVV10": 4.98, "RPBE": 4.01, "PBEsol": 5.19}}, "agreement_on_the_sign": {"heaped less flat, for the whole cluster (positive if flat is lower)": "all 3 methods agree", "binding per atom, against lone adatoms": "all 3 methods agree"}, "structures_in_r²SCAN+rVV10": {"surface_cell_ang": [[10.07, 0.0], [5.04, 8.72]], "flat": {"shape": "a line", "raised_atoms": 0, "distances_between_neighbours_ang": [2.58], "each_atom's_nearest_in_the_slab_ang": ["Cu 2.44, Cu 2.45, Cu 2.46", "Cu 2.44, Cu 2.45, Cu 2.45"], "heights_over_the_clean_slab's_highest_atom_but_H_ang": [1.9, 1.87], "largest_move_of_a_slab_atom_but_H_ang": 0.19, "bader_charge_e": -0.77, "atoms'_Hirshfeld_moments_muB": [0.0, 0.0], "moment_of_the_cell_muB": 0.0, "work_function_eV": 4.93, "binding_within_the_cluster_lifted_off_and_frozen_eV": 3.1, "binding_of_that_frozen_cluster_to_the_slab_eV": 6.87, "distance_to_its_periodic_image_ang": 7.9, "atoms_from_its_middle_ang": ["Pt -0.01 1.29 0.01", "Pt 0.01 -1.29 -0.01"], "nearest_slab_atoms_ang": ["Cu 0.00 0.02 -2.07", "Cu 1.31 -2.21 -1.86", "Cu -1.31 -2.21 -1.86", "Cu -1.30 2.22 -1.85", "Cu 1.30 2.22 -1.85", "Cu 2.50 0.00 -1.80", "Cu -2.50 0.00 -1.80"]}, "heaped": {"shape": "a line", "raised_atoms": 1, "distances_between_neighbours_ang": [2.35], "each_atom's_nearest_in_the_slab_ang": ["Cu 4.47", "Cu 2.41, Cu 2.41, Cu 2.41"], "heights_over_the_clean_slab's_highest_atom_but_H_ang": [4.18, 1.83], "largest_move_of_a_slab_atom_but_H_ang": 0.09, "bader_charge_e": -0.5, "atoms'_Hirshfeld_moments_muB": [0.9, 0.3], "moment_of_the_cell_muB": 1.5, "work_function_eV": 5.24, "binding_within_the_cluster_lifted_off_and_frozen_eV": 3.66, "binding_of_that_frozen_cluster_to_the_slab_eV": 3.58, "distance_to_its_periodic_image_ang": 10.1, "atoms_from_its_middle_ang": ["Pt 0.02 0.01 1.18", "Pt -0.02 -0.01 -1.18"], "nearest_slab_atoms_ang": ["Cu 1.31 -0.78 -3.03", "Cu -1.35 -0.78 -3.03", "Cu -0.02 1.52 -3.03"]}}, "lone_adatom": {"binding_against_the_free_atom_eV": {"r²SCAN+rVV10": 4.73, "RPBE": 3.83, "PBEsol": 4.92}, "in_r²SCAN+rVV10": {"each_atom's_nearest_in_the_slab_ang": ["Cu 2.40, Cu 2.40, Cu 2.41"], "heights_over_the_clean_slab's_highest_atom_but_H_ang": [1.84], "largest_move_of_a_slab_atom_but_H_ang": 0.08, "bader_charge_e": -0.48, "atoms'_Hirshfeld_moments_muB": [0.0], "moment_of_the_cell_muB": 0.0, "work_function_eV": 4.84}}, "free_atom's_unpaired_electrons": {"r²SCAN+rVV10": 2.0, "RPBE": 2.0, "PBEsol": 2.0}, "bulk_metal_cohesive_energy_eV": {"r²SCAN+rVV10": 6.11, "RPBE": 4.83, "PBEsol": 6.41}, "clean_slab_in_r²SCAN+rVV10": {"work_function_eV": 4.93}, "notes_on_the_results": {"doubts": ["The program questioned the state or energy of the free atom in PBEsol (fractionally_occupied_shell)."]}, "run_times": ["search for a cluster's structures on the learned potential PET-MAD-S v1.6.0, 2 runs (65 to 66 atoms): 97 to 203 s each on 8 vCPUs (AMD EPYC, Intel Xeon).", "search for a cluster's structures on the learned potential PET-OMat-S v1.0.0, 2 runs (65 to 66 atoms): 63 to 126 s each on 8 vCPUs (AMD EPYC, Intel Xeon).", "r²SCAN+rVV10 points of a first look at a cluster (first steps chosen on PET-MAD-S v1.6.0, corrected to them), in the DFT code, 7 runs (65 to 66 atoms): 61 to 137 s each on 8 vCPUs (AMD EPYC, Intel Xeon).", "r²SCAN+rVV10 points of a first look at a cluster (first steps chosen on PET-OMat-S v1.0.0, corrected to them), in the DFT code, 5 runs (65 to 66 atoms): 62 to 131 s each on 8 vCPUs (AMD EPYC, Intel Xeon).", "r²SCAN+rVV10 points that relax a cluster, with the search for lower states (first steps chosen on PET-MAD-S v1.6.0, corrected to them), in the DFT code, 4 runs (65 to 66 atoms): 501 to 4,934 s each on 16 vCPUs (AMD EPYC, AMD EPYC 9755, Intel Xeon).", "r²SCAN+rVV10 points that relax a cluster, with the search for lower states (first steps chosen on PET-OMat-S v1.0.0, corrected to them), in the DFT code, 2 runs (65 to 66 atoms): 1,015 to 1,152 s each on 16 vCPUs (AMD EPYC, Intel Xeon 6975P-C).", "RPBE points that relax a cluster, with the search for lower states (first steps chosen on PET-MAD-S v1.6.0, corrected to them), in the DFT code, 2 runs (66 atoms): 216 to 374 s each on 16 vCPUs (AMD EPYC, Intel Xeon 6975P-C).", "PBEsol points that relax a cluster, with the search for lower states (first steps chosen on PET-MAD-S v1.6.0, corrected to them), in the DFT code, 2 runs (66 atoms): 206 to 506 s each on 16 vCPUs (AMD EPYC, Intel Xeon).", "r²SCAN+rVV10 single points of a cluster lifted off its slab, with the search for lower states, in the DFT code, 2 runs (2 atoms): 83 to 181 s each on 8 vCPUs (AMD EPYC 9755).", "r²SCAN+rVV10 relaxation of a bulk metal in the DFT code, 2 runs (1 atoms): 8 to 10 s each on 8 vCPUs (AMD EPYC).", "r²SCAN+rVV10 relaxation of a clean slab (64 atoms): 299 s on 16 vCPUs (AMD EPYC).", "test of whether clusters break a slab's bonds, on the learned potential PET-MAD-S v1.6.0 (68 atoms): 115 s on 4 vCPUs (AMD EPYC).", "test of whether clusters break a slab's bonds, on the learned potential PET-OMat-S v1.0.0 (68 atoms): 65 s on 4 vCPUs (AMD EPYC).", "RPBE relaxation of a bulk metal in the DFT code, 2 runs (1 atoms): 6 to 8 s each on 8 vCPUs (AMD EPYC).", "RPBE relaxation of a clean slab, 2 runs (64 atoms): 15 to 170 s each on 16 vCPUs (AMD EPYC).", "RPBE points that relax a cluster, with the search for lower states (first steps chosen on PET-OMat-S v1.0.0, corrected to them), in the DFT code (65 atoms): 300 s on 16 vCPUs (AMD EPYC).", "PBEsol relaxation of a bulk metal in the DFT code, 2 runs (1 atoms): 7 s each on 8 vCPUs (AMD EPYC).", "PBEsol relaxation of a clean slab, 2 runs (64 atoms): 14 to 159 s each on 16 vCPUs (AMD EPYC).", "PBEsol points that relax a cluster, with the search for lower states (first steps chosen on PET-OMat-S v1.0.0, corrected to them), in the DFT code (65 atoms): 237 s on 16 vCPUs (Intel Xeon 6975P-C).", "r²SCAN+rVV10 single point of a clean slab, with the search for lower states, in the DFT code (64 atoms): 704 s on 16 vCPUs (AMD EPYC).", "r²SCAN+rVV10 states of a free atom in the DFT code (1 atoms): 323 s on 8 vCPUs (AMD EPYC).", "RPBE single point of a clean slab, with the search for lower states, in the DFT code (64 atoms): 152 s on 16 vCPUs (AMD EPYC).", "RPBE states of a free atom in the DFT code (1 atoms): 24 s on 8 vCPUs (AMD EPYC).", "PBEsol single point of a clean slab, with the search for lower states, in the DFT code (64 atoms): 147 s on 16 vCPUs (AMD EPYC).", "PBEsol states of a free atom in the DFT code (1 atoms): 16 s on 8 vCPUs (AMD EPYC)."]}